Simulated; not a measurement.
{"material": "F-43m SiC(110) on Fd-3m Lu₂Sn₂O₇(110)", "family": "junctions of semiconductors and insulators", "design": {"substrate": "Lu2Sn2O7", "film": "SiC", "fit": 1}, "method": "One abrupt interface between two stoichiometric slabs in vacuum, at 0 K, with the film strained to the substrate. Indices are on the axes of each space group's standard setting. Each crystal was relaxed beforehand in r²SCAN+rVV10 in VASP. The learned potential PET-MAD ranked its faces and endings, and with D3 chose the arrangement, and but for magnetic metals and some other magnets set the film's thinning and inner displacements and each slab's far face, which DFT holds as they are. r²SCAN+rVV10 in our DFT code (PAW, 480 eV, dipole correction) relaxed up to 6 Å on each side of the interface, and the same atoms of each slab alone, for up to three pairs of endings. The values are those of the pair with the highest work of separation less the cost of its two cuts, which is the potential's less what the bare slabs gain in DFT. Band edges are those of the unstrained bulk crystals in HSE06, plus any spin–orbit shift from r²SCAN in VASP, lined up by the atoms' potentials in each slab's middle, and followed to the interface along any field there.", "check_against_measurements": {"summary": "The valence offsets were compared with published measurements on 103 pairs, whatever face was measured, and the conduction offsets on 40, many of them derived from measured gaps. They were 0.91 and 0.93 eV off (root mean square). Half of the valence offsets were within 0.38 eV, but 19 missed by over 1 eV, and the worst by 3.9 eV. Sorted afterwards, those with a face that is said to be made neutral by a partly filled plane, or with a warning of a field, did no better than predicting no change, and those with a gap of over 6 eV were about 1.2 eV off. The work and the dipole are unchecked. About a fifth of the library was added after this comparison: most of its magnets, ordered alloys and semimetals, every crystal of over 24 atoms, and those with Pr, Nd or a noble gas.", "properties": {"valence offset": {"bar": "missed, with a mean error in a change of 0.92 eV, against a bar of 0.35 and 1.76 for predicting no change", "least_change_taken_as_resolved": "0.95 eV"}, "conduction offset": {"bar": "missed, with a mean error in a change of 0.70 eV, against a bar of 0.35 and 1.42 for predicting no change", "least_change_taken_as_resolved": "0.95 eV"}}}, "known_limit": "Where our DFT code holds a lanthanide's 4f shell in the core, it uses pslibrary's PAW files with an added f projector. That projector was set by agreement with VASP, so a repeat in VASP isn't wholly independent. Our DFT code often warns that a k-mesh, which is shifted off Γ, lacks the crystal's symmetry. For 107 bulk crystals with that warning, the HSE06 gaps were within 0.1 eV of VASP's. Its effect on the slabs is untested.", "warnings": ["The 4f electrons of Lu are held in the core, as for a trivalent atom, by pslibrary's PAW files with an added f projector that was set by agreement with VASP.", "Nothing tests how far the two crystals would react in time, or whether this interface could be grown. Other faces, endings or oxygen contents can give very different values."], "caution": "Some of these results are doubtful; see the notes after them.", "substrate": {"formula": "Lu2Sn2O7", "space_group": "Fd-3m", "lattice_lengths_A": [10.24, 10.24, 10.24], "face": "(110)", "cells_in_the_ending": 1, "outer_planes_before_relaxing": "LuSnO₂, O₂ at 0.5 Å, Lu₂Sn₂O₆ at 2.0 Å (the cut goes through a plane of Lu₂Sn₂O₄, and leaves it partly filled, with LuSnO₂)", "on_the_relaxed_bare_face": "each element's outermost atom lies at a depth of 0.0 Å for O, 0.1 Å for Sn and 0.3 Å for Lu", "hse06_gap_eV": 4.45, "r2scan_rvv10_gap_without_spin_orbit_coupling_eV": 3.46, "spin_orbit_coupling_included": true, "bare_ionisation_energy_eV": 7.24, "bare_electron_affinity_eV": 2.79}, "film": {"formula": "SiC", "space_group": "F-43m", "lattice_lengths_A": [4.35, 4.35, 4.35], "face": "(110)", "cells_in_the_ending": 1, "outer_planes_before_relaxing": "SiC, SiC at 1.5 Å", "on_the_relaxed_bare_face": "each element's outermost atom lies at a depth of 0.0 Å for C and 0.3 Å for Si", "note": "The lattice lengths are the unstrained crystal's, and the bare levels the strained film's.", "hse06_gap_eV": 2.22, "r2scan_rvv10_gap_without_spin_orbit_coupling_eV": 1.68, "spin_orbit_coupling_included": false, "bare_ionisation_energy_eV": 6.43, "bare_electron_affinity_eV": 4.21}, "fit": "6 cells of SiC(110) on 1 of Lu₂Sn₂O₇(110), with [1-1-1] along [1-10], in 74.1 Å² and 254 atoms; the film is strained by −3.9% and −3.9% in the plane and +1.5% along its normal", "values": {"valence_offset_eV": 2.25, "conduction_offset_eV": 0.02, "work_of_separation_J_per_m2": 1.54, "shortest_distance_across_A": 1.68, "interface_dipole_eV": 1.44, "alignment": "between types I and II, as the two conduction edges are nearly level"}, "standard_errors": {}, "definitions": {"valence_offset_eV": "The film's valence edge less the substrate's.", "conduction_offset_eV": "The film's conduction edge less the substrate's.", "work_of_separation_J_per_m2": "The energy to part the interface into two relaxed slabs, with the film still strained.", "shortest_distance_across_A": "The shortest distance between an atom of the substrate and one of the film.", "interface_dipole_eV": "How far joining raises the film's levels against the substrate's, from where a common vacuum level puts them."}, "search": ["the learned potential PET-MAD, with D3's dispersion, relaxed 32 placings, and has a work of separation of 1.59 J/m² for this one", "Lu₂Sn₂O₇ ends, before relaxing and in one cell of its face, in LuSnO₂, O₂ at 0.5 Å, Lu₂Sn₂O₆ at 2.0 Å (the cut goes through a plane of Lu₂Sn₂O₄, and leaves it partly filled, with LuSnO₂)", "SiC ends, before relaxing and in one cell of its face, in SiC, SiC at 1.5 Å"], "other_endings": [], "bonding": "shortest distance across 1.68 Å (Si–O, the film's atom first); contacts within 1.17 times their covalent radii and 0.7 Å of both atoms' shortest: Si–O 2.7 per nm² at 1.68–1.69 Å, C–Sn 1.3 per nm² at 2.10 Å, C–Lu 2.7 per nm² at 2.83–2.95 Å, Si–Lu 1.3 per nm² at 3.02 Å", "structure": {"cell_A": [[7.241, 0.0, 0.0], [0.0, 10.24, 0.0], [0.0, 0.0, 51.2]], "symbols": "O O Lu Sn O O Lu Lu Sn Sn O O O O O O O O O O Lu Lu Sn Sn O O O O Lu Lu Sn Sn O O O O O O O O O O Lu Lu Sn Sn O O O O Lu Lu Sn Sn O O O O O O O O O O Lu Lu Sn Sn O O O O Lu Lu Sn Sn O O O O O O O O O O Lu Lu Sn Sn O O O O Lu Lu Sn Sn O O O O O O O O Lu Sn O O Si C Si C Si C Si C Si C Si C Si C Si C Si C Si C Si C Si C Si C Si C Si C Si C Si C Si C Si C Si C Si C Si C Si C Si C Si C Si C Si C Si C Si C Si C Si C Si C Si C Si C Si C Si C Si C Si C Si C Si C Si C Si C Si C Si C Si C Si C Si C Si C Si C Si C Si C Si C Si C Si C Si C Si C Si C Si C Si C Si C Si C Si C Si C Si C Si C Si C Si C Si C Si C Si C Si C Si C", "substrate_atoms": 110, "positions_from_the_learned_potential_A": [[5.52, 7.59, 6.86], [1.72, 7.59, 6.86], [3.62, 8.93, 7.17], [7.24, 8.69, 7.06], [1.47, 10.15, 7.2], [5.76, 10.15, 7.2], [1.82, 6.45, 8.87], [5.42, 6.45, 8.87], [1.73, 1.21, 8.72], [5.51, 1.21, 8.72], [3.62, 7.94, 8.96], [7.24, 5.31, 8.92], [7.24, 2.2, 8.65], [3.62, 0.84, 8.21], [7.24, 8.06, 8.93], [3.62, 5.1, 8.71], [1.66, 0.01, 10.35], [2.06, 2.61, 10.17], [5.17, 2.61, 10.17], [5.58, 0.01, 10.35], [7.24, 3.9, 10.48], [3.62, 8.85, 10.86], [0.0, 9.01, 10.67], [3.62, 3.92, 10.4], [5.68, 7.73, 10.98], [5.18, 5.11, 10.91], [2.05, 5.11, 10.91], [1.56, 7.73, 10.98], [5.41, 1.36, 12.43], [1.83, 1.36, 12.42], [5.45, 6.37, 12.47], [1.79, 6.37, 12.47], [7.24, 2.58, 12.4], [3.62, 0.04, 12.5], [3.62, 7.31, 12.5], [7.24, 5.46, 12.48], [3.62, 2.96, 12.36], [0.0, 9.95, 12.44], [5.19, 5.12, 14.03], [5.67, 7.68, 14.03], [1.57, 7.68, 14.03], [2.05, 5.12, 14.03], [3.62, 8.96, 14.27], [0.0, 3.84, 14.27], [3.62, 3.84, 14.27], [0.0, 8.96, 14.27], [2.05, 2.56, 14.51], [1.57, 0.0, 14.51], [5.67, 10.24, 14.51], [5.19, 2.56, 14.51], [1.81, 6.4, 16.08], [5.43, 6.4, 16.08], [1.81, 1.28, 16.08], [5.43, 1.28, 16.08], [3.62, 7.68, 16.08], [0.0, 5.12, 16.08], [0.0, 2.22, 16.08], [3.62, 0.34, 16.08], [0.0, 8.02, 16.08], [3.62, 4.78, 16.08], [1.57, 0.0, 17.65], [2.05, 2.56, 17.65], [5.19, 2.56, 17.65], [5.67, 0.0, 17.65], [0.0, 3.84, 17.89], [3.62, 8.96, 17.89], [0.0, 8.96, 17.89], [3.62, 3.84, 17.89], [5.67, 7.68, 18.13], [5.19, 5.12, 18.13], [2.05, 5.12, 18.13], [1.57, 7.68, 18.13], [5.42, 1.31, 19.67], [1.83, 1.32, 19.69], [5.44, 6.39, 19.68], [1.79, 6.39, 19.68], [0.01, 2.54, 19.7], [3.61, 0.01, 19.67], [3.61, 7.32, 19.69], [7.23, 5.46, 19.71], [3.62, 2.95, 19.78], [0.03, 9.86, 19.75], [5.11, 5.17, 21.24], [5.68, 7.69, 21.26], [1.54, 7.67, 21.26], [2.05, 5.11, 21.24], [3.6, 8.83, 21.36], [0.03, 3.9, 21.55], [3.61, 3.89, 21.69], [7.23, 8.98, 21.58], [2.07, 2.56, 21.89], [1.66, 10.22, 21.83], [5.57, 0.03, 21.71], [5.28, 2.68, 21.84], [1.75, 6.34, 23.26], [5.36, 6.36, 23.2], [1.78, 1.23, 23.41], [5.61, 1.33, 23.25], [3.62, 7.96, 23.35], [7.18, 5.25, 23.12], [0.09, 2.27, 23.56], [3.72, 1.15, 23.91], [0.02, 7.96, 23.38], [3.58, 5.04, 23.41], [1.69, 9.93, 24.74], [5.97, 10.08, 24.47], [3.89, 9.41, 24.95], [0.04, 8.68, 25.23], [5.34, 8.01, 25.68], [0.5, 6.65, 25.64], [4.59, 9.97, 44.08], [2.89, 10.12, 44.34], [2.31, 9.3, 42.78], [5.31, 0.75, 42.73], [4.72, 10.14, 41.16], [2.89, 10.12, 41.18], [2.31, 9.29, 39.62], [5.31, 0.74, 39.61], [4.72, 10.14, 38.06], [2.89, 10.12, 38.06], [2.31, 9.29, 36.5], [5.31, 0.73, 36.5], [4.72, 10.14, 34.94], [2.89, 10.12, 34.94], [2.31, 9.29, 33.38], [5.31, 0.73, 33.38], [4.72, 10.13, 31.83], [2.89, 10.13, 31.84], [2.3, 9.27, 30.32], [5.3, 0.72, 30.27], [4.72, 10.1, 28.71], [2.9, 10.17, 28.8], [2.24, 9.18, 27.47], [5.25, 0.69, 27.09], [4.59, 4.85, 44.08], [2.89, 5.0, 44.34], [2.31, 4.18, 42.78], [5.31, 5.87, 42.73], [4.72, 5.02, 41.16], [2.89, 5.0, 41.18], [2.31, 4.17, 39.62], [5.31, 5.86, 39.61], [4.72, 5.02, 38.06], [2.89, 5.0, 38.06], [2.31, 4.17, 36.5], [5.31, 5.85, 36.5], [4.72, 5.02, 34.94], [2.89, 5.0, 34.94], [2.31, 4.17, 33.38], [5.31, 5.85, 33.38], [4.73, 5.03, 31.81], [2.9, 5.01, 31.82], [2.31, 4.2, 30.26], [5.31, 5.84, 30.25], [4.75, 5.02, 28.63], [2.91, 5.02, 28.67], [2.17, 3.99, 27.34], [5.33, 5.76, 27.14], [7.01, 8.27, 44.08], [5.3, 8.41, 44.34], [4.72, 7.59, 42.78], [0.49, 9.28, 42.73], [7.13, 8.44, 41.16], [5.3, 8.41, 41.18], [4.72, 7.59, 39.62], [0.48, 9.27, 39.61], [7.13, 8.44, 38.06], [5.31, 8.41, 38.06], [4.72, 7.58, 36.5], [0.48, 9.27, 36.5], [7.13, 8.44, 34.94], [5.31, 8.41, 34.94], [4.72, 7.58, 33.38], [0.48, 9.27, 33.38], [7.12, 8.43, 31.83], [5.29, 8.4, 31.82], [4.71, 7.56, 30.24], [0.47, 9.26, 30.27], [7.1, 8.39, 28.72], [5.29, 8.38, 28.67], [4.73, 7.39, 27.1], [0.49, 9.35, 27.2], [7.01, 3.15, 44.08], [5.3, 3.29, 44.34], [4.72, 2.47, 42.78], [0.49, 4.16, 42.73], [7.13, 3.32, 41.16], [5.3, 3.29, 41.18], [4.72, 2.47, 39.62], [0.48, 4.15, 39.61], [7.13, 3.32, 38.06], [5.31, 3.29, 38.06], [4.72, 2.46, 36.5], [0.48, 4.15, 36.5], [7.13, 3.32, 34.94], [5.31, 3.29, 34.94], [4.72, 2.46, 33.38], [0.48, 4.15, 33.38], [7.14, 3.34, 31.81], [5.31, 3.3, 31.83], [4.72, 2.46, 30.3], [0.48, 4.16, 30.25], [7.14, 3.38, 28.64], [5.31, 3.28, 28.73], [4.57, 2.29, 27.41], [0.48, 4.13, 27.1], [2.18, 6.56, 44.08], [0.47, 6.7, 44.34], [7.13, 5.88, 42.78], [2.9, 7.58, 42.73], [2.3, 6.73, 41.16], [0.47, 6.7, 41.18], [7.13, 5.88, 39.62], [2.89, 7.56, 39.61], [2.31, 6.73, 38.06], [0.48, 6.71, 38.06], [7.13, 5.88, 36.5], [2.89, 7.56, 36.5], [2.31, 6.73, 34.94], [0.48, 6.71, 34.94], [7.13, 5.88, 33.38], [2.89, 7.56, 33.38], [2.3, 6.73, 31.8], [0.47, 6.7, 31.81], [7.14, 5.89, 30.21], [2.88, 7.55, 30.23], [2.31, 6.76, 28.58], [0.49, 6.7, 28.62], [7.11, 5.81, 26.93], [2.96, 7.66, 27.04], [2.18, 1.44, 44.08], [0.47, 1.58, 44.34], [7.13, 0.76, 42.78], [2.9, 2.46, 42.73], [2.3, 1.61, 41.16], [0.47, 1.58, 41.18], [7.13, 0.76, 39.62], [2.89, 2.44, 39.61], [2.31, 1.61, 38.06], [0.48, 1.59, 38.06], [7.13, 0.76, 36.5], [2.89, 2.44, 36.5], [2.31, 1.61, 34.94], [0.48, 1.59, 34.94], [7.13, 0.76, 33.38], [2.89, 2.44, 33.38], [2.31, 1.62, 31.82], [0.48, 1.6, 31.84], [7.12, 0.76, 30.31], [2.89, 2.46, 30.27], [2.3, 1.64, 28.7], [0.48, 1.63, 28.76], [6.97, 0.68, 27.45], [2.87, 2.4, 27.12]], "relaxed_positions_A": [[5.52, 7.59, 6.86], [1.72, 7.59, 6.86], [3.62, 8.93, 7.17], [7.24, 8.69, 7.06], [1.47, 10.15, 7.2], [5.76, 10.15, 7.2], [1.82, 6.45, 8.87], [5.42, 6.45, 8.87], [1.73, 1.21, 8.72], [5.51, 1.21, 8.72], [3.62, 7.94, 8.96], [7.24, 5.31, 8.92], [7.24, 2.2, 8.65], [3.62, 0.84, 8.21], [7.24, 8.06, 8.93], [3.62, 5.1, 8.71], [1.66, 0.01, 10.35], [2.06, 2.61, 10.17], [5.17, 2.61, 10.17], [5.58, 0.01, 10.35], [7.24, 3.9, 10.48], [3.62, 8.85, 10.86], [0.0, 9.01, 10.67], [3.62, 3.92, 10.4], [5.68, 7.73, 10.98], [5.18, 5.11, 10.91], [2.05, 5.11, 10.91], [1.56, 7.73, 10.98], [5.41, 1.36, 12.43], [1.83, 1.36, 12.42], [5.45, 6.37, 12.47], [1.79, 6.37, 12.47], [7.24, 2.58, 12.4], [3.62, 0.04, 12.5], [3.62, 7.31, 12.5], [7.24, 5.46, 12.48], [3.62, 2.96, 12.36], [0.0, 9.95, 12.44], [5.19, 5.12, 14.03], [5.67, 7.68, 14.03], [1.57, 7.68, 14.03], [2.05, 5.12, 14.03], [3.62, 8.96, 14.27], [0.0, 3.84, 14.27], [3.62, 3.84, 14.27], [0.0, 8.96, 14.27], [2.05, 2.56, 14.51], [1.57, 0.0, 14.51], [5.67, 10.24, 14.51], [5.19, 2.56, 14.51], [1.81, 6.4, 16.08], [5.43, 6.4, 16.08], [1.81, 1.28, 16.08], [5.43, 1.28, 16.08], [3.62, 7.68, 16.08], [0.0, 5.12, 16.08], [0.0, 2.22, 16.08], [3.62, 0.34, 16.08], [0.0, 8.02, 16.08], [3.62, 4.78, 16.08], [1.57, 0.0, 17.65], [2.05, 2.56, 17.65], [5.19, 2.56, 17.65], [5.67, 0.0, 17.65], [0.0, 3.84, 17.89], [3.62, 8.96, 17.89], [0.0, 8.96, 17.89], [3.62, 3.84, 17.89], [5.67, 7.68, 18.13], [5.19, 5.12, 18.13], [2.05, 5.12, 18.13], [1.57, 7.68, 18.13], [5.42, 1.32, 19.66], [1.83, 1.31, 19.69], [5.44, 6.39, 19.68], [1.79, 6.38, 19.68], [0.01, 2.54, 19.67], [3.61, 0.02, 19.63], [3.61, 7.34, 19.66], [7.23, 5.44, 19.67], [3.62, 2.93, 19.76], [0.04, 9.89, 19.73], [5.1, 5.18, 21.23], [5.67, 7.71, 21.24], [1.55, 7.68, 21.22], [2.04, 5.1, 21.23], [3.59, 8.82, 21.31], [0.05, 3.88, 21.53], [3.61, 3.9, 21.67], [7.23, 8.99, 21.55], [2.07, 2.57, 21.85], [1.68, 10.23, 21.77], [5.55, 0.05, 21.64], [5.29, 2.7, 21.78], [1.73, 6.35, 23.23], [5.35, 6.37, 23.19], [1.8, 1.23, 23.37], [5.61, 1.34, 23.2], [3.63, 7.95, 23.25], [7.17, 5.29, 23.01], [0.1, 2.27, 23.43], [3.74, 1.15, 23.85], [0.06, 7.96, 23.31], [3.58, 5.07, 23.38], [1.74, 9.91, 24.68], [5.97, 10.06, 24.36], [3.91, 9.39, 24.86], [0.04, 8.65, 25.19], [5.33, 7.98, 25.55], [0.47, 6.61, 25.51], [4.57, 9.99, 43.98], [2.87, 10.14, 44.24], [2.29, 9.31, 42.69], [5.29, 0.77, 42.63], [4.7, 10.16, 41.06], [2.87, 10.13, 41.09], [2.29, 9.31, 39.52], [5.29, 0.75, 39.52], [4.7, 10.16, 37.96], [2.87, 10.14, 37.96], [2.29, 9.31, 36.4], [5.29, 0.75, 36.4], [4.7, 10.16, 34.84], [2.87, 10.14, 34.84], [2.29, 9.31, 33.28], [5.29, 0.75, 33.28], [4.7, 10.15, 31.73], [2.87, 10.15, 31.74], [2.28, 9.29, 30.22], [5.28, 0.73, 30.17], [4.7, 10.12, 28.59], [2.88, 10.18, 28.68], [2.22, 9.21, 27.35], [5.23, 0.71, 26.98], [4.57, 4.87, 43.98], [2.87, 5.02, 44.24], [2.29, 4.19, 42.69], [5.29, 5.89, 42.63], [4.7, 5.04, 41.06], [2.87, 5.01, 41.09], [2.29, 4.19, 39.52], [5.29, 5.87, 39.52], [4.7, 5.04, 37.96], [2.87, 5.02, 37.96], [2.29, 4.19, 36.4], [5.29, 5.87, 36.4], [4.7, 5.04, 34.84], [2.87, 5.02, 34.84], [2.29, 4.19, 33.28], [5.29, 5.87, 33.28], [4.71, 5.05, 31.71], [2.88, 5.02, 31.72], [2.28, 4.22, 30.15], [5.29, 5.85, 30.14], [4.73, 5.03, 28.52], [2.89, 5.04, 28.55], [2.16, 4.01, 27.22], [5.29, 5.74, 27.0], [6.99, 8.28, 43.98], [5.28, 8.43, 44.24], [4.7, 7.61, 42.69], [0.47, 9.3, 42.63], [7.11, 8.45, 41.06], [5.28, 8.43, 41.09], [4.7, 7.6, 39.52], [0.46, 9.29, 39.52], [7.11, 8.46, 37.96], [5.29, 8.43, 37.96], [4.7, 7.6, 36.4], [0.46, 9.28, 36.4], [7.11, 8.46, 34.84], [5.29, 8.43, 34.84], [4.7, 7.6, 33.28], [0.46, 9.28, 33.28], [7.1, 8.44, 31.73], [5.28, 8.42, 31.71], [4.69, 7.58, 30.14], [0.45, 9.28, 30.17], [7.08, 8.41, 28.63], [5.28, 8.4, 28.55], [4.71, 7.4, 27.0], [0.47, 9.38, 27.11], [6.99, 3.16, 43.98], [5.28, 3.31, 44.24], [4.7, 2.49, 42.69], [0.47, 4.18, 42.63], [7.11, 3.33, 41.06], [5.28, 3.31, 41.09], [4.7, 2.48, 39.52], [0.46, 4.17, 39.52], [7.11, 3.34, 37.96], [5.29, 3.31, 37.96], [4.7, 2.48, 36.4], [0.46, 4.16, 36.4], [7.11, 3.34, 34.84], [5.29, 3.31, 34.84], [4.7, 2.48, 33.28], [0.46, 4.16, 33.28], [7.12, 3.35, 31.71], [5.29, 3.31, 31.73], [4.7, 2.47, 30.19], [0.46, 4.17, 30.14], [7.11, 3.38, 28.54], [5.29, 3.29, 28.62], [4.57, 2.33, 27.27], [0.44, 4.11, 26.96], [2.16, 6.58, 43.98], [0.45, 6.72, 44.24], [7.11, 5.9, 42.69], [2.88, 7.59, 42.63], [2.28, 6.75, 41.06], [0.45, 6.72, 41.09], [7.11, 5.9, 39.52], [2.87, 7.58, 39.52], [2.29, 6.75, 37.96], [0.46, 6.72, 37.96], [7.11, 5.9, 36.4], [2.87, 7.58, 36.4], [2.29, 6.75, 34.84], [0.46, 6.72, 34.84], [7.11, 5.9, 33.28], [2.87, 7.58, 33.28], [2.28, 6.75, 31.7], [0.46, 6.72, 31.7], [7.12, 5.9, 30.11], [2.86, 7.57, 30.12], [2.29, 6.78, 28.47], [0.47, 6.72, 28.49], [7.09, 5.81, 26.86], [2.93, 7.69, 26.89], [2.16, 1.46, 43.98], [0.45, 1.6, 44.24], [7.11, 0.78, 42.69], [2.88, 2.47, 42.63], [2.28, 1.63, 41.06], [0.45, 1.6, 41.09], [7.11, 0.78, 39.52], [2.87, 2.46, 39.52], [2.29, 1.63, 37.96], [0.46, 1.6, 37.96], [7.11, 0.78, 36.4], [2.87, 2.46, 36.4], [2.29, 1.63, 34.84], [0.46, 1.6, 34.84], [7.11, 0.78, 33.28], [2.87, 2.46, 33.28], [2.29, 1.64, 31.72], [0.46, 1.62, 31.73], [7.1, 0.77, 30.21], [2.87, 2.48, 30.16], [2.28, 1.65, 28.59], [0.46, 1.64, 28.66], [6.96, 0.73, 27.31], [2.84, 2.4, 26.99]], "largest_force_eV_per_A": 0.074}, "notes_on_the_results": {"warnings": ["Lu₂Sn₂O₇'s bare levels, and so the dipole, are those of its partly filled plane, and may be far from a real surface's. So may the line-up, where the crystals hardly bond.", "The joined cell has rearranged, moving an atom of O in Lu₂Sn₂O₇ by 1.5 Å, and another search could end elsewhere."]}, "run_times": ["structure search with the learned potential PET-MAD and D3 (254 atoms): 1,066 s on 16 vCPUs (AMD EPYC).", "r²SCAN+rVV10 potentials and edges of a bulk crystal in our DFT code (22 atoms): 13 s on 16 vCPUs (Intel Xeon).", "HSE06 band edges of a bulk crystal in our DFT code (22 atoms): 126 s on 60 vCPUs (AMD EPYC).", "r²SCAN+rVV10 potentials and edges of a bulk crystal in our DFT code (2 atoms): 6 s on 16 vCPUs (Intel Xeon).", "HSE06 band edges of a bulk crystal in our DFT code (2 atoms): 8 s on 16 vCPUs (Intel Xeon).", "r²SCAN+rVV10 relaxation of a slab in our DFT code, 4 runs (110 to 254 atoms): 292 to 10,533 s each on 16 vCPUs (Intel Xeon).", "r²SCAN+rVV10 single point of a slab in our DFT code, 2 runs (110 to 254 atoms): 231 to 1,416 s each on 16 vCPUs (Intel Xeon).", "r²SCAN+rVV10 relaxation of a slab in our DFT code (144 atoms): 104 s on 16 vCPUs (Intel Xeon).", "r²SCAN+rVV10 single point of a slab in our DFT code (144 atoms): 67 s on 16 vCPUs (Intel Xeon)."]}